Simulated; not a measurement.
{"formula": "Cs3VO4", "space_group": "Pnma", "property": "orbital make-up of the electronic states", "method": {"name": "r²SCAN, with Löwdin's projections of the states", "program": "our DFT code", "known_error": "In our tests on 61 crystals, our DFT code and VASP agreed within 0.05 eV on a centre and 1 point on a share nine times in ten, but another choice of orbitals often changes a share by 10 to 60% of itself, and typically moves a centre by 0.1 eV, or by 0.3 for an early metal's d and 0.7 for a metal's p."}, "notes": ["Our DFT code projects the states on free atoms' orbitals, made orthogonal by Löwdin's method, and our own script averages over energy, so counts and shares are approximate.", "A shell's centre is the mean energy of the middle 80% of its filled states, over all its element's atoms, and its marks are the means around their 10% and 90% points. Its count includes its share of the bonds, so a formally empty shell has one too.", "What a shell has below the lowest energy that is counted, as in the 2s bands of N, O and F, is left out, so its count can be short.", "Energies are from the valence-band top, and states are counted down to −12 eV, or −17 for Cs 5p. A shell may have gaps between its marks, so its centre is a mean and needn't be a level. Weight in a distant band can pull a mark far out, and the centre too.", "The shares of the highest filled and the lowest empty state are means over any states that are degenerate with them. Those within 0.3 eV can differ, since a flatter band nearby can outweigh that state.", "The rest of the states lies in shells that aren't named, such as most elements' outer s, or in no orbital, as between the atoms. Most metals' empty p shells aren't projected on, so their neighbours' counts and shares take in part of that weight.", "The empty d shell of Cs isn't projected on, so the other atoms' shares take in part of that weight.", "These states are calculated without spin–orbit coupling, which would split Cs 5p.", "The remaining notes are on the crystal's structure and ground state.", "In a chromate or an alkali metal's vanadate, the gap in r²SCAN can be too wide, as four were by 15 to 23% in our tests."], "values": {"filled_shells": {"Cs 5p": {"electrons_per_atom": 5.9, "centre_eV": -6.99, "lower_mark_eV": -7.7, "upper_mark_eV": -6.3}, "V 3d": {"electrons_per_atom": 3.0, "centre_eV": -2.33, "lower_mark_eV": -2.5, "upper_mark_eV": -2.1}, "O 2p": {"electrons_per_atom": 5.0, "centre_eV": -1.32, "lower_mark_eV": -2.4, "upper_mark_eV": -0.2}}, "shares_within_0.3_eV_of_the_valence_band_top_percent": {"O 2p": 97, "the rest": 3}, "shares_within_0.3_eV_of_the_conduction_band_bottom_percent": {"V 3d": 63, "O 2p": 23, "the rest": 14}, "shares_of_the_highest_filled_state_percent": {"O 2p": 97, "the rest": 3}, "shares_of_the_lowest_empty_state_percent": {"V 3d": 58, "O 2p": 18, "the rest": 24}}, "structure": {"cell": {"a": 8.443, "b": 9.217, "c": 9.525}, "sites": [["Cs", "4c", 0.1721, 0.25, 0.006], ["Cs", "8d", 0.0317, 0.5158, 0.2807], ["V", "4c", 0.2293, 0.25, 0.5223], ["O", "4c", 0.0348, 0.25, 0.4679], ["O", "4c", 0.2327, 0.25, 0.7038], ["O", "8d", 0.178, 0.596, 0.9635]], "relaxed_in": "r²SCAN", "starting_structure": "a guess, made by putting other elements into another crystal's structure, and relaxing or resizing it with learned potentials"}, "ground_state": {"method": "r²SCAN", "program": "our DFT code", "energy_above_hull_meV_per_atom": 0, "magnetic_order": "none"}, "notes_on_the_results": {"notes": ["The highest energy at which Cs 5p holds most of the states is −6.35 eV, and the next band begins 3.75 eV above that."]}, "run_times": {"this_property": ["Our DFT code, r²SCAN single point with density of states (32 atoms, 3×3×3 k-mesh, 252-point k-mesh for the density of states): 98 s on 16 vCPUs (Intel Xeon)."]}}